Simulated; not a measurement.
{"property": "energy of slip along a plane", "host": "AlN", "host_structure": "zinc-blende", "slip": "slip by 1/6[1 1 -2] on (1 1 1), in the glide set", "series": ["The slip by 1/6[1 1 -2] on (1 1 1), in the glide set in zinc-blende crystals", "Slip in zinc-blende AlN"], "definition": "It's the generalised stacking-fault energy: the excess over the perfect crystal, for each unit of area, as the crystal above a plane slips on that below. Its highest value is the unstable fault energy, and isn't a dislocation's Peierls barrier. On the straight path the atoms and the cell relax only along the normal. No atom relaxes along the vector, and the plane keeps its smallest cell, so a lower route may exist.", "method": "r²SCAN, with plane waves and PAW, in a leaning periodic cell of 18 atoms with no vacuum, and one slip plane in its 23 Å. The learned potential PET-MAD mapped 77 shifts, up to 0.6 Å to either side of the straight path. It found no route over 4% lower, and r²SCAN's top fell by under 2% when it was shaken and freed sideways. The plane waves faded out smoothly about a cutoff of 510 eV, with Gaussian smearing of 0.05 eV, and energies are taken to zero width. It was relaxed on 9×9×1 k-points, and its energy is on 15×15×1. The DFT code's search for lower electronic states ran on each final structure, and included magnetic ones. HSE06, PBEsol and LDA repeated the highest points and the end as single points on r²SCAN's structures, at 480, 480 and 480 eV. The structures were scaled by 1.002 for PBEsol and 0.994 for LDA, which brings the pure host to that functional's own volume. HSE06 took the coarser mesh, and its energies add r²SCAN's change from that to the finer one. There is no spin–orbit coupling, and no vibration or temperature. Neighbours are listed out to 2.31 Å, or to 1.22 times the nearest one's distance if that is more.", "known_errors": "The energy of slip hasn't been checked against measurements. Cells half as long again moved six curves' tops by 0.3% on average. A search on a wider grid, with about four times the points, found no lower unbroken path for any of 20 curves drawn at random.", "geometry_r2SCAN": {"vector_in_the_printed_cells_ang": [1.545, 0.892, 0.0], "its_length_ang": 1.784, "gap_between_the_atomic_planes_ang": 0.631}, "straight_path": {"highest_energy_mJ_per_m2": {"r2SCAN": 2289, "HSE06": 2281, "PBEsol": 2172, "LDA": 2295}, "agreement": "The methods agree on the sign. They span 123, or 5% of their mean size.", "its_share_of_the_vector": 0.5, "steepest_slope_r2SCAN_GPa": 40.86, "curve_r2SCAN": {"share_of_the_vector": [0.1, 0.2, 0.3, 0.4, 0.5, 0.6, 0.7, 0.8, 0.9, 1.0], "energy_mJ_per_m2": [340, 1030, 1698, 2145, 2289, 2106, 1620, 912, 189, -167], "restoring_stress_GPa": [33.17, 40.66, 32.45, 16.97, -1.09, -19.16, -34.66, -42.8, -34.75, 0.0], "expansion_along_the_normal_ang": [0.02, 0.06, 0.1, 0.13, 0.14, 0.12, 0.08, 0.03, -0.02, -0.04], "gap_on_the_mesh_eV": [3.83, 3.21, 2.64, 2.28, 2.19, 2.38, 2.8, 3.37, 3.94, 4.06], "shortest_distance_across_the_plane_ang": ["N–Al 1.82", "N–Al 1.78", "N–Al 1.76", "N–Al 1.75", "N–Al 1.74", "N–Al 1.75", "N–Al 1.76", "N–Al 1.78", "N–Al 1.82", "N–Al 1.89"]}, "at_the_highest_point_r2SCAN": {"on_the_coarser_mesh_mJ_per_m2": 2289, "nearest_inequivalent_atoms": [{"element": "N", "height_ang": -2.9, "neighbours_ang": "1 Al at 1.884, 3 Al at 1.894", "bader_charge_e": -2.49}, {"element": "Al", "height_ang": -2.27, "neighbours_ang": "1 N at 1.863, 3 N at 1.894", "bader_charge_e": 2.5}, {"element": "N", "height_ang": -0.4, "neighbours_ang": "2 Al at 1.743, 1 Al at 1.863", "bader_charge_e": -2.47}, {"element": "Al", "height_ang": 0.4, "neighbours_ang": "2 N at 1.743, 1 N at 1.875", "bader_charge_e": 2.47}, {"element": "N", "height_ang": 2.28, "neighbours_ang": "1 Al at 1.875, 3 Al at 1.892", "bader_charge_e": -2.51}, {"element": "Al", "height_ang": 2.91, "neighbours_ang": "1 N at 1.884, 3 N at 1.892", "bader_charge_e": 2.5}], "cell_ang": [[3.09, 0.0, 0.0], [1.545, 2.676, 0.0], [0.773, 0.446, 22.845]], "atoms_ang": ["Al 1.545 0.892 0.340", "N 1.545 0.892 2.225", "Al 3.090 1.784 2.865", "N 3.090 1.784 4.749", "Al 4.635 2.676 5.390", "N 4.635 2.676 7.274", "Al 1.545 0.892 7.912", "N 1.545 0.892 9.775", "Al 3.863 2.230 10.580", "N 3.863 2.230 12.455", "Al 0.773 0.446 13.085", "N 0.773 0.446 14.970", "Al 2.318 1.338 15.611", "N 2.318 1.338 17.495", "Al 3.863 2.230 18.136", "N 3.863 2.230 20.020", "Al 0.773 0.446 20.660", "N 0.773 0.446 22.545"]}}, "energy_at_the_straight_path's_end_mJ_per_m2": {"r2SCAN": -167, "HSE06": -184, "PBEsol": -153, "LDA": -157}, "perfect_crystal_r2SCAN": {"space_group": "F-43m (216)", "unstrained_cell_to_which_the_indices_refer": {"a_ang": 4.37, "b_ang": 4.37, "c_ang": 4.37, "alpha": 90.0, "beta": 90.0, "gamma": 90.0}, "bulk_modulus_at_fixed_shape_and_sites_GPa": 210, "unstrained_gap_eV": 3.94, "atoms": [{"element": "Al", "neighbours_ang": "4 N at 1.892", "bader_charge_e": 2.49}, {"element": "N", "neighbours_ang": "4 Al at 1.892", "bader_charge_e": -2.49}]}, "run_times": ["r²SCAN relaxation of the perfect crystal, in the DFT code (2 atoms): 7 s on 8 vCPUs (AMD EPYC).", "a search of paths of slip on the learned potential PET-MAD (10 atoms): 21 s on 16 vCPUs (AMD EPYC).", "r²SCAN single points of the perfect crystal, in the DFT code (18 atoms): 13 s on 8 vCPUs (AMD EPYC).", "r²SCAN relaxations and single points along a slip, in the DFT code, 2 runs (18 atoms): 38 to 179 s each on 16 vCPUs (AMD EPYC).", "HSE06 single points on r²SCAN's structures, in the DFT code (18 atoms): 105 s on 16 vCPUs (AMD EPYC).", "PBEsol search for the perfect crystal's volume, in the DFT code (2 atoms): 5 s on 8 vCPUs (Intel Xeon).", "PBEsol single points on r²SCAN's structures, in the DFT code (18 atoms): 59 s on 16 vCPUs (Intel Xeon).", "LDA search for the perfect crystal's volume, in the DFT code (2 atoms): 5 s on 8 vCPUs (Intel Xeon).", "LDA single points on r²SCAN's structures, in the DFT code (18 atoms): 37 s on 16 vCPUs (AMD EPYC 9755)."]}